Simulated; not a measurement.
{"formula": "BiPoO4", "space_group": "Cc", "property": "Bader charges", "method": {"name": "r²SCAN, with Bader's analysis of the density", "program": "our DFT code", "known_error": "In our tests on over 100 crystals, our DFT code's and VASP's mean charges of an element differed by 0.01 e in the median, and by about 0.3 e at most, in perchlorates, where our DFT code's match a calculation with all the electrons."}, "notes": ["Sites are numbered by element in the order of the structure's list, and are given only where an element's atoms differ by 0.05 e or more.", "A Bader charge is not an oxidation state: in a salt it's usually smaller, and in an alloy it also counts how the atoms share the space.", "Our own script averages the atoms' charges, and gives any maximum of the density on a bond between two like atoms of a non-metal or metalloid to those atoms.", "The values leave out spin–orbit coupling.", "The remaining notes are on the crystal's structure and ground state.", "Nearly all the compounds of Po from which the hull is built are copies of like elements' compounds, so a missing competing phase is likelier than usual."], "caution": "The crystal's structure or ground state is in some doubt; see the notes after the results.", "structure": {"cell": {"a": 12.961, "b": 5.666, "c": 10.824, "beta": 116.37}, "sites": [["Bi", "4a", 0, 0.0266, 0], ["Bi", "4a", 0.2303, 0.4551, 0.6078], ["Po", "4a", 0.0007, 0.494, 0.2442], ["Po", "4a", 0.2677, 0.0665, 0.8683], ["O", "4a", 0.0756, 0.2753, 0.4121], ["O", "4a", 0.1113, 0.36, 0.1747], ["O", "4a", 0.1108, 0.2489, 0.8703], ["O", "4a", 0.177, 0.1138, 0.6557], ["O", "4a", 0.3226, 0.3875, 0.8392], ["O", "4a", 0.3896, 0.2508, 0.6143], ["O", "4a", 0.3894, 0.1216, 0.3207], ["O", "4a", 0.424, 0.223, 0.0803]], "relaxed_in": "r²SCAN", "starting_structure": "a guess, made by putting other elements into another crystal's structure, with its cell estimated from like compounds, by learned potentials and a fit to DFT's volumes"}, "values": {"mean_charges_e": {"Bi": 2.04, "Po": 2.7, "O": -1.18}, "charges_of_unlike_sites_e": {"Bi1": 2.07, "Bi2": 2.01, "Po1": 2.98, "Po2": 2.42}, "mean_basin_volumes_Å3": {"Bi": 18.1, "Po": 15.0, "O": 14.0}}, "ground_state": {"method": "r²SCAN", "program": "our DFT code", "energy_above_hull_meV_per_atom": 31, "magnetic_order": "none"}, "notes_on_the_results": {"notes": ["The remaining notes are on the crystal's structure and ground state.", "Spin–orbit coupling narrows the gap in r²SCAN little, if at all. In our tests on such compounds of Pb, Bi or Po, that gap was typically 20 to 30% narrower than HSE06's, which may itself be too wide."]}, "run_times": {"this_property": ["Our DFT code, r²SCAN single point with Bader charges (24 atoms, 120 k-points): 34 s on 16 vCPUs (Intel Xeon)."]}}